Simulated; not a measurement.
{"material": "Pnma TiSi(210) on P4₂/mnm SnO₂(100)", "family": "metals on semiconductors and insulators", "design": {"substrate": "SnO2", "film": "TiSi", "fit": 1}, "method": "One abrupt interface between two stoichiometric slabs in vacuum, at 0 K, with the film strained to the substrate. Indices are on the axes of each space group's standard setting. Each crystal was relaxed beforehand in r²SCAN+rVV10 in VASP. The learned potential PET-MAD ranked its faces and endings, and with D3 chose the arrangement, and but for magnetic metals and some other magnets set the film's thinning and inner displacements and each slab's far face, which DFT holds as they are. r²SCAN+rVV10 in our DFT code (PAW, 480 eV, dipole correction) relaxed up to 6 Å on each side of the interface, and the same atoms of each slab alone, for up to three pairs of endings. The values are those of the pair with the highest work of separation less the cost of its two cuts, which is the potential's less what the bare slabs gain in DFT. Band edges are those of the unstrained bulk crystals in HSE06, plus any spin–orbit shift from r²SCAN in VASP, lined up by the atoms' potentials in each slab's middle, and followed to the interface along any field there.", "check_against_measurements": {"summary": "The barriers were compared with published measurements on 249 pairs, whatever face was measured and with a pair's two barriers related by its measured gap, and were 0.45 eV off for electrons and 0.53 for holes (root mean square), with the largest misses on wide gaps. Their differences between two substrates under one metal beat predicting none, though for electrons only narrowly without the gaps of over 5 eV, but those between two metals on one substrate didn't: they were 0.44 eV off against 0.38, though 70% of those measured at 0.2 eV or more had the right sign. The works were compared with those of 62 pairs, mostly from liquid drops on ceramics or glass and then raised by 28% (the median by which the solid metals' calculated surface energies exceed their liquids' measured surface tensions), and were 0.76 J/m² too high on average, most of all on nitrides, SiC and diamond, and their differences were worse than predicting none (1.04 against 0.54 J/m²). The dipole is unchecked. Where two metals' barriers were calculated to differ by 0.65 eV or more, the measured difference was typically a third of that, so a ranking of metals is the calculation's, and may not hold in real contacts. The 25 electron barriers that were calculated at 0.6 eV or less, with 1.5 eV or more for holes, were 0.5 eV too low on average. About a fifth of the library was added after this comparison: most of its magnets, ordered alloys and semimetals, every crystal of over 24 atoms, and those with Pr, Nd or a noble gas. Eleven electron barriers with those metals, seven of them Cr's, were then 0.77 eV off, or 0.43 without Cr on BN, which was 2.2 eV too low. Three more were stopped unfinished.", "properties": {"electron barrier": {"bar": "missed, with an error in a change of substrate of 0.63 eV, against a bar of 0.40 and 1.31 for predicting no change", "least_change_taken_as_resolved": "0.65 eV"}, "hole barrier": {"bar": "missed, with an error in a change of substrate of 0.80 eV, against a bar of 0.40 and 1.71 for predicting no change", "least_change_taken_as_resolved": "0.8 eV"}}, "failed": {"a barrier's change between two metals on one substrate": "an error of 0.44 eV, against a bar of 0.40 and 0.38 for predicting no change", "work of separation": "an error in a change of 1.04 J/m², against a bar of 0.45 and 0.54 for predicting no change"}}, "known_limit": "Against measurements of liquid metals on crystals with a gap, this method's works of separation did worse than predicting no change. They are those of ideal, clean faces, and can be many times the measured ones, above all on diamond, SiC and nitrides.", "warnings": ["Nothing tests how far the two crystals would react in time, or whether this interface could be grown. Other faces, endings or oxygen contents can give very different values."], "caution": "Some of these results are doubtful; see the notes after them.", "substrate": {"formula": "SnO2", "space_group": "P4_2/mnm", "lattice_lengths_A": [4.752, 4.752, 3.205], "face": "(100)", "cells_in_the_ending": 1, "outer_planes_before_relaxing": "O, Sn at 0.9 Å, O at 1.8 Å, O at 2.4 Å", "on_the_relaxed_bare_face": "each element's outermost atom lies at a depth of 0.0 Å for O and 1.0 Å for Sn", "hse06_gap_eV": 2.85, "r2scan_rvv10_gap_without_spin_orbit_coupling_eV": 1.75, "spin_orbit_coupling_included": true, "bare_ionisation_energy_eV": 9.28, "bare_electron_affinity_eV": 6.43}, "film": {"formula": "TiSi", "space_group": "Pnma", "lattice_lengths_A": [6.5, 3.627, 4.988], "face": "(210)", "cells_in_the_ending": 1, "outer_planes_before_relaxing": "Ti₂Si₂, Ti₂Si₂ at 0.7 Å, Ti₂Si₂ at 2.5 Å", "on_the_relaxed_bare_face": "each element's outermost atom lies at a depth of 0.0 Å for Si and 0.4 Å for Ti", "note": "The lattice lengths are the unstrained crystal's, and the bare levels the strained film's.", "bare_work_function_eV": 4.43}, "fit": "1 cell of TiSi(210) on 3 of SnO₂(100), with [001] along [010], in 45.7 Å² and 112 atoms; the film is strained by −1.3% and −4.7% in the plane and +1.5% along its normal", "values": {"electron_barrier_eV": -0.42, "hole_barrier_eV": 3.28, "work_of_separation_J_per_m2": 2.4, "shortest_distance_across_A": 1.69, "interface_dipole_eV": -1.58}, "standard_errors": {"electron_barrier_eV": 0.42, "hole_barrier_eV": 0.42, "interface_dipole_eV": 0.42}, "definitions": {"electron_barrier_eV": "The substrate's conduction edge less the Fermi level.", "hole_barrier_eV": "The Fermi level less the substrate's valence edge.", "work_of_separation_J_per_m2": "The energy to part the interface into two relaxed slabs, with the film still strained.", "shortest_distance_across_A": "The shortest distance between an atom of the substrate and one of the film.", "interface_dipole_eV": "How far joining raises the film's levels against the substrate's, from where a common vacuum level puts them.", "standard_errors": "Rough allowances for tied endings, a field in a slab, charge in r²SCAN's bands or a semimetal's gap on the k-mesh. They aren't statistical, and leave out the method's own error."}, "search": ["the learned potential PET-MAD, with D3's dispersion, relaxed 32 placings, and has a work of separation of 2.54 J/m² for this one", "SnO₂ ends, before relaxing and in one cell of its face, in O, Sn at 0.9 Å, O at 1.8 Å, O at 2.4 Å", "TiSi ends, before relaxing and in one cell of its face, in Ti₂Si₂, Ti₂Si₂ at 0.7 Å, Ti₂Si₂ at 2.5 Å"], "other_endings": [], "bonding": "shortest distance across 1.69 Å (Si–O, the film's atom first); contacts within 1.17 times their covalent radii and 0.7 Å of both atoms' shortest: Si–O 6.6 per nm² at 1.69–1.72 Å, Ti–O 13.1 per nm² at 1.98–2.16 Å", "structure": {"cell_A": [[0.0, 4.752, 0.0], [-9.614, 0.0, 0.0], [0.0, 0.0, 44.8]], "symbols": "O Sn O O Sn O O Sn O O Sn O O Sn O O Sn O O Sn O O Sn O O Sn O O Sn O O Sn O O Sn O O Sn O O Sn O O Sn O O Sn O O Sn O O Sn O O Sn O O Sn O O Sn O O Sn O O Sn O O Sn O Si Si Ti Ti Ti Ti Si Si Si Si Ti Ti Ti Ti Si Si Si Si Ti Ti Ti Ti Si Si Si Si Ti Ti Ti Ti Si Si Si Si Ti Ti Ti Ti Si Si", "substrate_atoms": 72, "positions_from_the_learned_potential_A": [[-6.41, 1.73, 6.65], [-4.81, 2.32, 7.69], [-6.41, 3.43, 8.55], [-4.81, 0.97, 9.21], [-6.41, 0.01, 10.09], [-4.81, 3.82, 11.0], [-6.41, 1.45, 11.55], [-4.81, 2.38, 12.46], [-6.41, 3.3, 13.39], [-4.81, 0.92, 13.92], [-6.41, 0.0, 14.84], [-4.81, 3.83, 15.76], [-6.41, 1.45, 16.29], [-4.81, 2.38, 17.21], [-6.41, 3.3, 18.14], [-4.81, 0.92, 18.67], [-6.41, 0.0, 19.59], [-4.8, 3.86, 20.55], [-6.42, 1.43, 21.08], [-4.82, 2.38, 21.93], [-6.41, 3.3, 22.89], [-4.84, 1.0, 23.45], [-6.38, 4.69, 24.42], [-4.13, 1.92, 26.81], [-3.21, 1.73, 6.65], [-1.6, 2.32, 7.69], [-3.2, 3.43, 8.55], [-1.6, 0.97, 9.21], [-3.21, 0.01, 10.09], [-1.6, 3.82, 11.0], [-3.2, 1.45, 11.55], [-1.6, 2.38, 12.46], [-3.2, 3.3, 13.39], [-1.6, 0.92, 13.92], [-3.2, 0.0, 14.84], [-1.6, 3.83, 15.76], [-3.2, 1.45, 16.29], [-1.6, 2.38, 17.21], [-3.2, 3.3, 18.14], [-1.6, 0.92, 18.67], [-3.2, 0.0, 19.59], [-1.6, 3.86, 20.55], [-3.2, 1.43, 21.1], [-1.59, 2.4, 21.95], [-3.21, 3.28, 22.93], [-1.57, 1.0, 23.47], [-3.22, 0.09, 24.23], [-1.94, 3.16, 26.59], [-0.0, 1.73, 6.65], [-8.01, 2.32, 7.69], [-9.61, 3.43, 8.55], [-8.01, 0.97, 9.21], [-0.0, 0.01, 10.09], [-8.01, 3.82, 11.0], [-9.61, 1.45, 11.55], [-8.01, 2.38, 12.46], [0.0, 3.3, 13.39], [-8.01, 0.92, 13.92], [0.0, 0.0, 14.84], [-8.01, 3.83, 15.76], [0.0, 1.45, 16.29], [-8.01, 2.38, 17.21], [0.0, 3.3, 18.14], [-8.01, 0.92, 18.67], [0.0, 0.0, 19.59], [-8.02, 3.84, 20.55], [-9.61, 1.44, 21.09], [-8.01, 2.37, 21.98], [-9.61, 3.3, 22.96], [-8.0, 0.96, 23.56], [-0.0, 0.02, 24.43], [-6.93, 1.73, 26.6], [-5.57, 2.95, 38.15], [-0.76, 1.99, 38.14], [-3.23, 1.88, 37.7], [-8.03, 3.06, 37.7], [-6.13, 0.65, 37.19], [-1.33, 4.29, 37.18], [-3.87, 4.3, 37.31], [-8.68, 0.64, 37.31], [-2.95, 3.0, 35.49], [-7.75, 1.94, 35.49], [-0.65, 1.92, 35.42], [-5.46, 3.02, 35.42], [-3.56, 0.67, 34.84], [-8.37, 4.27, 34.84], [-1.26, 4.39, 34.67], [-6.07, 0.55, 34.67], [-0.34, 2.96, 33.07], [-5.14, 1.98, 33.07], [-7.66, 1.9, 32.94], [-2.85, 3.03, 32.94], [-0.93, 0.66, 32.38], [-5.74, 4.29, 32.38], [-8.26, 4.36, 32.27], [-3.45, 0.58, 32.24], [-7.3, 2.96, 30.66], [-2.5, 1.98, 30.62], [-5.0, 1.93, 30.43], [-0.21, 3.03, 30.5], [-7.92, 0.66, 29.96], [-3.12, 4.26, 29.87], [-5.62, 4.36, 29.86], [-0.82, 0.56, 29.82], [-4.67, 3.08, 28.01], [-9.48, 1.94, 28.18], [-2.41, 1.86, 28.03], [-7.2, 3.01, 28.12], [-5.42, 0.69, 27.59], [-0.55, 4.26, 27.51], [-3.0, 4.49, 26.81], [-7.89, 0.49, 27.29]], "relaxed_positions_A": [[-6.41, 1.73, 6.65], [-4.81, 2.32, 7.69], [-6.41, 3.43, 8.55], [-4.81, 0.97, 9.21], [-6.41, 0.01, 10.09], [-4.81, 3.82, 11.0], [-6.41, 1.45, 11.55], [-4.81, 2.38, 12.46], [-6.41, 3.3, 13.39], [-4.81, 0.92, 13.92], [-6.41, 0.0, 14.84], [-4.81, 3.83, 15.76], [-6.41, 1.45, 16.29], [-4.81, 2.38, 17.21], [-6.41, 3.3, 18.14], [-4.81, 0.92, 18.67], [-6.41, 0.0, 19.59], [-4.8, 3.83, 20.5], [-6.42, 1.43, 21.05], [-4.81, 2.38, 21.93], [-6.41, 3.32, 22.83], [-4.83, 1.0, 23.45], [-6.39, 4.69, 24.39], [-4.1, 1.98, 26.81], [-3.21, 1.73, 6.65], [-1.6, 2.32, 7.69], [-3.2, 3.43, 8.55], [-1.6, 0.97, 9.21], [-3.21, 0.01, 10.09], [-1.6, 3.82, 11.0], [-3.2, 1.45, 11.55], [-1.6, 2.38, 12.46], [-3.2, 3.3, 13.39], [-1.6, 0.92, 13.92], [-3.2, 0.0, 14.84], [-1.6, 3.83, 15.76], [-3.2, 1.45, 16.29], [-1.6, 2.38, 17.21], [-3.2, 3.3, 18.14], [-1.6, 0.92, 18.67], [-3.2, 0.0, 19.59], [-1.6, 3.83, 20.52], [-3.19, 1.44, 21.06], [-1.6, 2.4, 21.97], [-3.21, 3.32, 22.9], [-1.59, 1.0, 23.47], [-3.22, 0.08, 24.33], [-1.92, 3.17, 26.59], [-0.0, 1.73, 6.65], [-8.01, 2.32, 7.69], [-9.61, 3.43, 8.55], [-8.01, 0.97, 9.21], [-0.0, 0.01, 10.09], [-8.01, 3.82, 11.0], [-9.61, 1.45, 11.55], [-8.01, 2.38, 12.46], [0.0, 3.3, 13.39], [-8.01, 0.92, 13.92], [0.0, 0.0, 14.84], [-8.01, 3.83, 15.76], [0.0, 1.45, 16.29], [-8.01, 2.38, 17.21], [0.0, 3.3, 18.14], [-8.01, 0.92, 18.67], [0.0, 0.0, 19.59], [-8.02, 3.82, 20.51], [-9.62, 1.44, 21.07], [-8.02, 2.36, 21.97], [-9.61, 3.32, 22.94], [-8.01, 0.97, 23.54], [-0.01, 0.03, 24.44], [-6.85, 1.59, 26.66], [-5.57, 2.86, 38.21], [-0.76, 1.91, 38.2], [-3.22, 1.79, 37.76], [-8.03, 2.97, 37.76], [-6.13, 0.57, 37.25], [-1.32, 4.2, 37.25], [-3.86, 4.21, 37.37], [-8.67, 0.55, 37.37], [-2.94, 2.91, 35.55], [-7.75, 1.86, 35.55], [-0.65, 1.83, 35.48], [-5.46, 2.93, 35.48], [-3.56, 0.58, 34.9], [-8.36, 4.18, 34.9], [-1.26, 4.3, 34.74], [-6.06, 0.47, 34.73], [-0.33, 2.88, 33.13], [-5.13, 1.9, 33.13], [-7.65, 1.82, 33.0], [-2.84, 2.94, 33.0], [-0.92, 0.57, 32.44], [-5.73, 4.2, 32.44], [-8.25, 4.27, 32.32], [-3.44, 0.49, 32.28], [-7.28, 2.87, 30.71], [-2.47, 1.89, 30.66], [-4.98, 1.83, 30.49], [-0.18, 2.95, 30.55], [-7.89, 0.58, 30.01], [-3.09, 4.18, 29.93], [-5.6, 4.27, 29.89], [-0.8, 0.49, 29.84], [-4.63, 3.0, 28.09], [-9.41, 1.84, 28.18], [-2.33, 1.86, 28.04], [-7.14, 2.9, 28.17], [-5.31, 0.63, 27.62], [-0.47, 4.16, 27.54], [-2.98, 4.4, 27.07], [-7.82, 0.34, 27.3]], "largest_force_eV_per_A": 0.046}, "notes_on_the_results": {"warnings": ["The Fermi level has reached r²SCAN's own conduction band, whose carriers hold it back, so the barriers are less sure. The edges are read just behind the relaxed atoms.", "A negative barrier's size isn't reliable, since the edges were corrected after the charge had settled, and the k-mesh misses the band's extremum. It means that there is little or no barrier, and that the other is about the gap.", "The joined cell has rearranged, moving an atom of O in SnO₂ by 2.9 Å, and another search could end elsewhere.", "The crystals have begun to react or mix, and the values include that. These atoms have lost at least half of their shortest bonds to their own crystal, and are bonded to the other: 3 O of SnO₂ (from Sn to Si)."]}, "run_times": ["structure search with the learned potential PET-MAD and D3 (112 atoms): 252 s on 16 vCPUs (AMD EPYC).", "r²SCAN+rVV10 potentials and edges of a bulk crystal in our DFT code (6 atoms): 6 s on 16 vCPUs (Intel Xeon).", "HSE06 band edges of a bulk crystal in our DFT code (6 atoms): 5 s on 16 vCPUs (AMD EPYC).", "r²SCAN+rVV10 relaxation of a slab in our DFT code, 3 runs (40 to 112 atoms): 25 to 473 s each on 16 vCPUs (AMD EPYC).", "r²SCAN+rVV10 single point of a slab in our DFT code, 3 runs (40 to 112 atoms): 39 to 205 s each on 16 vCPUs (AMD EPYC, Intel Xeon)."]}